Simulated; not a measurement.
{"formula": "Y6RhBr10", "space_group": "P-1", "property": "effective masses", "method": {"name": "r²SCAN+rVV10 without spin–orbit coupling or phonons, as the bare bands' conductivity masses, averaged over each edge's carriers at 300 K", "program": "The DFT code and BoltzTraP2 26.3.1"}, "notes": ["A carrier's mass is the harmonic mean over directions.", "The distance to the next band is the least at one k-point, among the states within 0.1 eV of the edge.", "A density-of-states mass is that of one band with both spins which would hold as many carriers.", "The moments are held in their order, which a real crystal may have lost at 300 K. Another order, even of nearly the same energy, can halve or double a heavy mass.", "Coordinates of k are in the reciprocal axes of the conventional cell.", "The remaining notes are on the crystal's structure and ground state.", "r²SCAN+rVV10 can choose the wrong magnetic order, or give one to a crystal that really has none."], "caution": "Some of these results are doubtful; see the notes after them.", "values": {"electron_mass_mₑ": 7.8, "electron_masses_by_direction_mₑ": {"at 15° from [01−1]": 5.1, "at 22° from a": 8.1, "at 14° from [111]": 15}, "electron_density_of_states_mass_mₑ": 5.2, "effective_density_of_conduction_states_at_300_K_per_cm3": 3e+20, "conduction_bottom_at": "near k = (0.08, 0.17, 0.05)", "distance_to_the_next_conduction_band_of_its_spin_eV": 0.55, "distance_to_the_conduction_bottom_of_the_other_spin_eV": 0.6, "hole_mass_mₑ": 1.3, "hole_masses_by_direction_mₑ": {"at 4° from c": 0.6, "at 16° from [1−10]": 2.8, "at 22° from the normal to the bc plane": 5.5}, "hole_density_of_states_mass_mₑ": 1.6, "effective_density_of_valence_states_at_300_K_per_cm3": 5.1e+19, "valence_top_at": "zone-boundary point k = (0.5, 0, 0)", "distance_to_the_next_valence_band_of_its_spin_eV": 0.18, "distance_to_the_valence_top_of_the_other_spin_eV": 0.07}, "structure": {"cell": {"a": 7.239, "b": 8.975, "c": 9.097, "alpha": 108.78, "beta": 97.24, "gamma": 106.03}, "sites": [["Y", "2i", 0.0268, 0.7017, 0.9082], ["Y", "2i", 0.125, 0.0444, 0.7456], ["Y", "2i", 0.3741, 0.1426, 0.1839], ["Rh", "1a", 0, 0, 0], ["Br", "2i", 0.0896, 0.373, 0.8211], ["Br", "2i", 0.2011, 0.7302, 0.64], ["Br", "2i", 0.2666, 0.0885, 0.4654], ["Br", "2i", 0.3657, 0.4681, 0.278], ["Br", "2i", 0.4485, 0.8163, 0.088]], "relaxed_in": "r²SCAN+rVV10", "starting_structure": "a guess, made by putting other elements into another crystal's structure, and relaxing or resizing it with learned potentials"}, "ground_state": {"method": "r²SCAN+rVV10", "program": "dft", "energy_above_hull_meV_per_atom": 0, "magnetic_order": "ferromagnetic", "kind_of_order_is_decided_in_this_method": false}, "notes_on_the_results": {"notes": ["HSE06 puts the conduction bottom at zone-boundary point k = (0, 0.5, 0), so the electrons' masses may differ from these.", "The gap of these bands, 0.15 eV, is well under HSE06's, 0.49, so their edges may be other states than the real ones, or have other shapes.", "The remaining notes are on the crystal's structure and ground state.", "The magnetic order is undecided, since a rougher run with opposed spins, which are slight within the atomic spheres, ended near or below parallel spins and wasn't followed up.", "In r²SCAN+rVV10, a gap as narrow as this crystal's is often half the real one, or less."], "on_the_method": {"known_error": "We have no test on magnets or on bands as narrow as its electrons', whose masses depend strongly on the functional, and whose real carriers often hop as small polarons."}}, "run_times": {"this_property": ["r²SCAN+rVV10 single point with band energies, 6 runs (17 atoms, 80 k-points, spin-polarised): from 37 s (bands at 2 k-points) to 3.6 min (bands at 320 k-points) on 16 vCPUs, summing to 10 min.", "BoltzTraP2, band interpolation and Boltzmann transport (17 atoms, 6 bands, 595 irreducible k-points): 8 s on 4 vCPUs (AMD EPYC).", "Together these used 2.7 vCPU-hours."]}}